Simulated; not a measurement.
{"material": "R-3m CdCl₂(0001) on I4₁/a CaMoO₄(112)", "family": "junctions of semiconductors and insulators", "design": {"substrate": "CaMoO4", "film": "CdCl2", "fit": 1}, "method": "One abrupt interface between two stoichiometric slabs in vacuum, at 0 K, with the film strained to the substrate. Indices are on the axes of each space group's standard setting. Each crystal was relaxed beforehand in r²SCAN+rVV10 in VASP. The learned potential PET-MAD ranked its faces and endings, and with D3 chose the arrangement, and but for magnetic metals and some other magnets set the film's thinning and inner displacements and each slab's far face, which DFT holds as they are. r²SCAN+rVV10 in our DFT code (PAW, 480 eV, dipole correction) relaxed up to 6 Å on each side of the interface, and the same atoms of each slab alone, for up to three pairs of endings. The values are those of the pair with the highest work of separation less the cost of its two cuts, which is the potential's less what the bare slabs gain in DFT. Band edges are those of the unstrained bulk crystals in HSE06, plus any spin–orbit shift from r²SCAN in VASP, lined up by the atoms' potentials in each slab's middle, and followed to the interface along any field there.", "check_against_measurements": {"summary": "The valence offsets were compared with published measurements on 103 pairs, whatever face was measured, and the conduction offsets on 40, many of them derived from measured gaps. They were 0.91 and 0.93 eV off (root mean square). Half of the valence offsets were within 0.38 eV, but 19 missed by over 1 eV, and the worst by 3.9 eV. Sorted afterwards, those with a face that is said to be made neutral by a partly filled plane, or with a warning of a field, did no better than predicting no change, and those with a gap of over 6 eV were about 1.2 eV off. The work and the dipole are unchecked. About a fifth of the library was added after this comparison: most of its magnets, ordered alloys and semimetals, every crystal of over 24 atoms, and those with Pr, Nd or a noble gas.", "properties": {"valence offset": {"bar": "missed, with a mean error in a change of 0.92 eV, against a bar of 0.35 and 1.76 for predicting no change", "least_change_taken_as_resolved": "0.95 eV"}, "conduction offset": {"bar": "missed, with a mean error in a change of 0.70 eV, against a bar of 0.35 and 1.42 for predicting no change", "least_change_taken_as_resolved": "0.95 eV"}}}, "known_limit": "Our DFT code often warns that a k-mesh, which is shifted off Γ, lacks the crystal's symmetry. For 107 bulk crystals with that warning, the HSE06 gaps were within 0.1 eV of VASP's. Its effect on the slabs is untested.", "warnings": ["Nothing tests how far the two crystals would react in time, or whether this interface could be grown. Other faces, endings or oxygen contents can give very different values."], "substrate": {"formula": "CaMoO4", "space_group": "I4_1/a", "lattice_lengths_A": [5.209, 5.209, 11.305], "face": "(112)", "cells_in_the_ending": 1, "outer_planes_before_relaxing": "O, O₂ at 1.0 Å, Ca₂Mo₂O at 1.7 Å, O at 2.0 Å", "on_the_relaxed_bare_face": "each element's outermost atom lies at a depth of 0.0 Å for O, 1.7 Å for Mo and 1.8 Å for Ca", "hse06_gap_eV": 4.82, "r2scan_rvv10_gap_without_spin_orbit_coupling_eV": 3.75, "spin_orbit_coupling_included": true, "bare_ionisation_energy_eV": 8.45, "bare_electron_affinity_eV": 3.63}, "film": {"formula": "CdCl2", "space_group": "R-3m", "lattice_lengths_A": [3.84, 3.84, 17.376], "face": "(0001)", "cells_in_the_ending": 1, "outer_planes_before_relaxing": "Cl, Cd at 1.4 Å, Cl at 2.9 Å", "on_the_relaxed_bare_face": "each element's outermost atom lies at a depth of 0.0 Å for Cl and 1.5 Å for Cd", "note": "The lattice lengths are the unstrained crystal's, and the bare levels the strained film's.", "hse06_gap_eV": 4.86, "r2scan_rvv10_gap_without_spin_orbit_coupling_eV": 4.06, "spin_orbit_coupling_included": true, "bare_ionisation_energy_eV": 8.8, "bare_electron_affinity_eV": 3.94}, "fit": "4 cells of CdCl₂(0001) on 1 of CaMoO₄(112), with [10-10] along [11-1], in 49.7 Å² and 120 atoms; the film is strained by +1.4% and −4.1% in the plane and +1.6% along its normal", "values": {"valence_offset_eV": -0.1, "conduction_offset_eV": -0.06, "work_of_separation_J_per_m2": 0.25, "shortest_distance_across_A": 2.54, "interface_dipole_eV": 0.24, "alignment": "between types I and II, as the two conduction edges are nearly level"}, "standard_errors": {}, "definitions": {"valence_offset_eV": "The film's valence edge less the substrate's.", "conduction_offset_eV": "The film's conduction edge less the substrate's.", "work_of_separation_J_per_m2": "The energy to part the interface into two relaxed slabs, with the film still strained.", "shortest_distance_across_A": "The shortest distance between an atom of the substrate and one of the film.", "interface_dipole_eV": "How far joining raises the film's levels against the substrate's, from where a common vacuum level puts them."}, "search": ["the learned potential PET-MAD, with D3's dispersion, relaxed 32 placings, and has a work of separation of 0.24 J/m² for this one", "CaMoO₄ ends, before relaxing and in one cell of its face, in O, O₂ at 1.0 Å, Ca₂Mo₂O at 1.7 Å, O at 2.0 Å", "CdCl₂ ends, before relaxing and in one cell of its face, in Cl, Cd at 1.4 Å, Cl at 2.9 Å"], "other_endings": [], "bonding": "shortest distance across 2.54 Å (Cd–O, the film's atom first); contacts within 1.17 times their covalent radii and 0.7 Å of both atoms' shortest: none", "structure": {"cell_A": [[6.747, 0.0, 0.0], [0.0, 7.367, 0.0], [0.0, 0.0, 56.0]], "symbols": "O O O O Ca Ca Mo Mo O O O O O O O O Ca Ca Mo Mo O O O O O O O O Ca Ca Mo Mo O O O O O O O O Ca Ca Mo Mo O O O O O O O O Ca Ca Mo Mo O O O O O O O O Ca Ca Mo Mo O O O O Cl Cd Cl Cl Cd Cl Cl Cd Cl Cl Cd Cl Cl Cd Cl Cl Cd Cl Cl Cd Cl Cl Cd Cl Cl Cd Cl Cl Cd Cl Cl Cd Cl Cl Cd Cl Cl Cd Cl Cl Cd Cl Cl Cd Cl Cl Cd Cl", "substrate_atoms": 72, "positions_from_the_learned_potential_A": [[0.28, 5.67, 7.48], [3.98, 5.95, 8.35], [1.81, 0.42, 8.57], [4.41, 1.51, 8.76], [6.72, 1.69, 9.33], [3.58, 3.76, 9.29], [0.09, 5.46, 9.14], [3.43, 0.05, 9.14], [5.88, 3.93, 9.32], [1.69, 5.05, 9.84], [6.15, 6.93, 9.94], [2.09, 2.25, 10.52], [3.43, 7.1, 10.91], [6.05, 2.2, 11.49], [3.88, 4.05, 11.59], [6.46, 5.12, 12.02], [2.08, 5.55, 12.24], [5.43, 7.33, 12.25], [2.09, 1.85, 12.26], [5.47, 3.67, 12.29], [1.09, 0.39, 12.48], [3.68, 1.53, 12.97], [1.45, 3.29, 13.07], [4.1, 5.85, 13.62], [5.43, 3.36, 14.03], [1.35, 5.91, 14.56], [5.85, 0.33, 14.67], [1.7, 1.46, 15.11], [4.09, 1.84, 15.37], [0.71, 3.68, 15.37], [4.09, 5.53, 15.37], [0.71, -0.0, 15.37], [3.1, 4.07, 15.62], [5.69, 5.2, 16.06], [3.45, 6.98, 16.17], [6.11, 2.17, 16.7], [0.7, 7.04, 17.12], [3.36, 2.23, 17.65], [1.12, 4.01, 17.76], [3.71, 5.14, 18.2], [6.1, 5.53, 18.45], [2.72, -0.0, 18.45], [6.1, 1.84, 18.45], [2.72, 3.68, 18.45], [5.11, 0.38, 18.71], [0.96, 1.51, 19.15], [5.47, 3.3, 19.26], [1.38, 5.85, 19.79], [2.71, 3.36, 20.2], [5.36, 5.93, 20.75], [3.12, 0.29, 20.84], [5.72, 1.45, 21.31], [1.37, 1.87, 21.54], [4.73, 3.68, 21.57], [1.35, 5.55, 21.54], [4.72, 7.37, 21.57], [0.35, 4.11, 21.81], [2.93, 5.17, 22.25], [0.76, 7.02, 22.33], [3.41, 2.09, 22.84], [4.74, 6.97, 23.31], [0.65, 2.25, 23.81], [5.13, 4.16, 23.97], [0.94, 5.27, 24.46], [3.25, 5.46, 24.59], [0.08, 0.14, 24.53], [3.39, 1.79, 24.61], [6.75, 3.74, 24.6], [2.41, 0.32, 24.99], [5.0, 1.47, 25.23], [2.77, 3.25, 25.36], [6.6, 3.49, 26.28], [5.8, 1.46, 48.52], [3.57, 1.46, 47.05], [4.71, 6.99, 45.59], [3.49, 1.47, 42.64], [4.62, 6.99, 41.17], [5.76, 1.46, 39.7], [4.61, 6.99, 36.75], [5.75, 1.46, 35.29], [3.51, 1.46, 33.82], [5.69, 1.55, 30.76], [0.05, 7.01, 29.5], [4.56, 6.92, 27.94], [5.8, 5.15, 48.52], [3.57, 5.15, 47.05], [4.71, 3.3, 45.59], [3.49, 5.15, 42.64], [4.62, 3.31, 41.17], [5.76, 5.15, 39.7], [4.61, 3.31, 36.75], [5.75, 5.15, 35.29], [3.51, 5.15, 33.82], [5.75, 5.05, 30.78], [0.01, 3.35, 28.86], [4.33, 3.32, 28.0], [2.43, 3.31, 48.52], [0.19, 3.31, 47.05], [1.33, 1.46, 45.59], [0.11, 3.31, 42.64], [1.25, 1.46, 41.17], [2.39, 3.31, 39.7], [1.24, 1.47, 36.75], [2.37, 3.31, 35.29], [0.14, 3.31, 33.82], [2.09, 3.28, 30.79], [3.41, 1.44, 29.5], [1.24, 1.33, 27.9], [2.43, 6.99, 48.52], [0.19, 6.99, 47.05], [1.33, 5.15, 45.59], [0.11, 6.99, 42.64], [1.25, 5.15, 41.17], [2.39, 6.99, 39.7], [1.24, 5.15, 36.75], [2.37, 6.99, 35.29], [0.14, 6.99, 33.82], [2.3, 7.01, 30.97], [3.43, 5.14, 29.61], [1.35, 5.36, 27.93]], "relaxed_positions_A": [[0.28, 5.67, 7.48], [3.98, 5.95, 8.35], [1.81, 0.42, 8.57], [4.41, 1.51, 8.76], [6.72, 1.69, 9.33], [3.58, 3.76, 9.29], [0.09, 5.46, 9.14], [3.43, 0.05, 9.14], [5.88, 3.93, 9.32], [1.69, 5.05, 9.84], [6.15, 6.93, 9.94], [2.09, 2.25, 10.52], [3.43, 7.1, 10.91], [6.05, 2.2, 11.49], [3.88, 4.05, 11.59], [6.46, 5.12, 12.02], [2.08, 5.55, 12.24], [5.43, 7.33, 12.25], [2.09, 1.85, 12.26], [5.47, 3.67, 12.29], [1.09, 0.39, 12.48], [3.68, 1.53, 12.97], [1.45, 3.29, 13.07], [4.1, 5.85, 13.62], [5.43, 3.36, 14.03], [1.35, 5.91, 14.56], [5.85, 0.33, 14.67], [1.7, 1.46, 15.11], [4.09, 1.84, 15.37], [0.71, 3.68, 15.37], [4.09, 5.53, 15.37], [0.71, 0.0, 15.37], [3.1, 4.07, 15.62], [5.69, 5.2, 16.06], [3.45, 6.98, 16.17], [6.11, 2.17, 16.7], [0.7, 7.04, 17.12], [3.36, 2.23, 17.65], [1.12, 4.01, 17.76], [3.71, 5.14, 18.2], [6.1, 5.53, 18.45], [2.72, 0.0, 18.45], [6.1, 1.84, 18.45], [2.72, 3.68, 18.45], [5.11, 0.38, 18.71], [0.96, 1.51, 19.15], [5.47, 3.3, 19.26], [1.38, 5.85, 19.79], [2.71, 3.36, 20.2], [5.37, 5.92, 20.75], [3.12, 0.29, 20.85], [5.72, 1.44, 21.31], [1.38, 1.86, 21.54], [4.73, 3.68, 21.56], [1.35, 5.54, 21.53], [4.72, 7.37, 21.56], [0.36, 4.1, 21.82], [2.94, 5.17, 22.25], [0.76, 7.02, 22.33], [3.42, 2.1, 22.83], [4.74, 6.98, 23.31], [0.64, 2.24, 23.8], [5.14, 4.16, 23.97], [0.94, 5.26, 24.45], [3.25, 5.46, 24.57], [0.09, 0.14, 24.53], [3.4, 1.79, 24.6], [6.75, 3.73, 24.61], [2.42, 0.32, 24.97], [5.01, 1.49, 25.22], [2.76, 3.24, 25.35], [6.61, 3.49, 26.29], [5.8, 1.47, 48.51], [3.56, 1.46, 47.04], [4.7, 6.99, 45.58], [3.48, 1.47, 42.62], [4.62, 6.99, 41.15], [5.75, 1.46, 39.69], [4.61, 6.99, 36.74], [5.74, 1.47, 35.27], [3.51, 1.46, 33.8], [5.69, 1.56, 30.75], [0.06, 7.01, 29.51], [4.58, 6.92, 27.94], [5.8, 5.15, 48.51], [3.56, 5.15, 47.04], [4.7, 3.31, 45.58], [3.48, 5.15, 42.62], [4.62, 3.31, 41.15], [5.75, 5.15, 39.69], [4.61, 3.31, 36.74], [5.74, 5.15, 35.27], [3.51, 5.15, 33.8], [5.75, 5.04, 30.77], [0.01, 3.35, 28.83], [4.32, 3.32, 27.99], [2.42, 3.31, 48.51], [0.19, 3.31, 47.04], [1.33, 1.46, 45.58], [0.11, 3.31, 42.62], [1.24, 1.47, 41.15], [2.38, 3.31, 39.69], [1.23, 1.47, 36.74], [2.37, 3.31, 35.27], [0.13, 3.31, 33.8], [2.09, 3.27, 30.78], [3.41, 1.44, 29.48], [1.25, 1.32, 27.88], [2.42, 6.99, 48.51], [0.19, 6.99, 47.04], [1.33, 5.15, 45.58], [0.11, 6.99, 42.62], [1.24, 5.15, 41.15], [2.38, 6.99, 39.69], [1.23, 5.15, 36.74], [2.37, 6.99, 35.27], [0.13, 6.99, 33.8], [2.3, 7.01, 30.97], [3.43, 5.14, 29.62], [1.36, 5.36, 27.94]], "largest_force_eV_per_A": 0.027}, "run_times": ["structure search with the learned potential PET-MAD and D3 (120 atoms): 358 s on 16 vCPUs (AMD EPYC).", "r²SCAN+rVV10 potentials and edges of a bulk crystal in our DFT code, 2 runs (3 to 12 atoms): 5 to 6 s each on 16 vCPUs (AMD EPYC).", "HSE06 band edges of a bulk crystal in our DFT code, 2 runs (3 to 12 atoms): 5 to 10 s each on 16 vCPUs (AMD EPYC).", "r²SCAN+rVV10 relaxation of a slab in our DFT code, 3 runs (48 to 120 atoms): 25 to 188 s each on 16 vCPUs (Intel Xeon).", "r²SCAN+rVV10 single point of a slab in our DFT code, 3 runs (48 to 120 atoms): 31 to 315 s each on 16 vCPUs (AMD EPYC, Intel Xeon)."]}